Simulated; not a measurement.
{"subject": "a clean grain boundary", "material": "WC (WC type)", "boundary": "(20-25) twin boundary", "method": "Plane-wave PAW DFT in our DFT code, at 0 K, without vibrations or spin–orbit coupling. The cell is a periodic bicrystal of 88 atoms, with two equivalent boundaries about 12 Å apart. r²SCAN relaxed its atoms (to 0.01 eV/Å, from a shaken start in place of the program's test for saddles) and its third vector, with the other two held at r²SCAN's bulk lattice. The boundary's energy is the bicrystal's excess over the perfect crystal, on the same k-points in the plane. The work of separation is the energy to part one boundary into two faces in 2 times its repeat, so it has no plastic work and no larger reconstruction. The faces are as the cut leaves them, and may keep part of the boundary. They may also be rough, or rebuild within that repeat as they relax. r²SCAN relaxed the faces on a coarser mesh, and their energy is on one as fine as the bicrystal's. Wherever its k-points in the plane aren't the bicrystal's, the work counts from a further single point of the bicrystal on them. The values in PBEsol and RPBE are single points on r²SCAN's structures, scaled evenly to each method's own bulk volume. The bicrystal's mesh has 88 k-points, a Gaussian smearing of 0.15 eV is extrapolated to none, and the smooth cutoff's middle is 450 eV in r²SCAN, 450 eV in PBEsol and 450 eV in RPBE. The search for lower electronic states was on for these energies.", "search": "Potentials only proposed the structures. 1,285 trials, many with annealing, varied the grains' slide and the boundary's number of atoms, in repeats of up to 2 coincidence cells, at the crystal's own composition. Most ran on the learned potential NEP89, and the learned potential PET-MAD ranked the best. The first two searches, which were independent, ended on the same energy. r²SCAN relaxed 4 candidates, and this is the lowest that ended soundly, or the simplest within 0.003 J/m² plus 0.7% of it. The cut is the weaker in r²SCAN of the two weakest that the potential found in 738 trials, in the boundary's own repeat and a larger one. It tried flat and wavy cuts, and others from annealing which side each atom goes to, on a fitted count of broken bonds.", "lab_check": "Our energies of conducting compounds' boundaries have no lab check, as we found no usable measurement.", "our_tests": "These are of samples from all our crystals. Of 62 boundaries searched again, about three times as long and from other seeds, 4 fell by 3 to 5% in energy and no other by over 1%. In 30, grains 1.7 times as thick changed the energy by 1.3% on average (at most 6.5%), and the excess volume by 0.03 Å (10% of its mean). Relaxing 13 again, with no symmetry and the program's own tolerances and test for saddles, left 12 within 0.5%, while one grain of the other transformed. On six, VASP's r²SCAN was within 3% of our DFT code's in the work of separation, and in the energy within 4%, or 0.003 J/m² for a twin of 0.02.", "doubts": ["Its work of separation is an upper bound, as a larger repeat or a further search may find a weaker cut.", "Some of these results are doubtful; see the notes after them."], "geometry": {"relation": "The upper grain is the lower one turned by 180° about the boundary's normal.", "disorientation_deg": 76, "lower_grain's_directions": {"x": "[1-210]", "y": "[50-5-4]"}, "r²SCAN_lattice_constants_A": [2.913, 2.913, 2.836], "in_series": ["twins by 180° on planes through [1-210], at 49° (twice the plane's angle to (0001))"]}, "boundary_energy_J_m2": {"r²SCAN": 2.906, "PBEsol": 2.918, "RPBE": 2.672}, "work_of_separation_J_m2": {"r²SCAN": 6.2, "PBEsol": 6.71, "RPBE": 5.35}, "agreement": "The methods agree on the sign of the boundary's energy, and span 8% of r²SCAN's value. The methods agree on the sign of the work of separation, and span 22% of r²SCAN's value.", "r²SCAN_plain_faces": {"about": "r²SCAN relaxed the perfect crystal's slab, 14 Å thick or more and in its smallest repeat, at the flat cut on this plane that the potential found weakest. Where the grains' planes differ, it's the mean of their two slabs. The work to those faces is the work of that cleaving less the boundary's energy.", "work_of_cleaving_the_perfect_crystal_J_m2": 9.76, "work_of_separation_to_those_faces_J_m2": 6.85}, "r²SCAN_form": {"about": "A bond joins unlike atoms within 2.75 Å, so any between like atoms go uncounted. An atom is disturbed if its nearest shells, of twelve or more atoms, lie, as a root mean square, over a tenth of the shortest bond from their places in either grain. A hole's radius is the distance from its middle to the nearest nucleus. Counts are for one boundary.", "excess_volume_A3_per_A2": 0.15, "repeat_in_coincidence_cells": 1, "repeat's_area_A2": 40.3, "the_boundary's_plane_is": "no mirror or glide plane", "disturbed_atoms_per_nm2": 47.2, "net_bonds_missing_per_nm2": 12.4, "bonds_cut_in_separation_per_nm2": 27.3, "shortest_distances_A": {"bicrystal": {"C–C": 1.52, "C–W": 2.03, "W–W": 2.77}, "bulk": {"C–C": 2.84, "C–W": 2.2, "W–W": 2.84}}, "roomiest_hole's_radius_A": {"bicrystal": 1.99, "bulk": 1.82}}, "r²SCAN_sites": {"about": "The 12 most disturbed of the boundary's unlike sites, and then the bulk's.", "columns": ["element", "height_over_the_boundary_A", "in_each_repeat", "bonds", "shortest_bond_A", "mean_bond_A", "voronoi_volume_A3", "bader_charge_e"], "rows": [["W", 0.3, 1, 6, 2.05, 2.21, 11.4, 1.43], ["C", -1.25, 1, 5, 2.03, 2.15, 11.0, -1.48], ["C", 0.88, 1, 5, 2.21, 2.27, 9.7, -1.11], ["W", 1.46, 1, 5, 2.18, 2.23, 11.7, 1.2], ["W", -1.35, 1, 6, 2.13, 2.17, 10.3, 1.7], ["W", -0.81, 1, 4, 2.15, 2.17, 12.0, 1.0], ["C", 0.27, 1, 7, 2.12, 2.32, 11.1, -1.52], ["C", 2.18, 1, 5, 2.05, 2.12, 10.9, -1.46], ["C", 0.12, 1, 5, 2.1, 2.12, 10.8, -1.48], ["W", 0.01, 1, 5, 2.03, 2.11, 10.4, 1.42], ["C", -0.62, 1, 5, 2.22, 2.23, 9.5, -1.12], ["W", -1.63, 1, 6, 2.2, 2.33, 11.8, 1.22], ["W", "bulk", null, 6, 2.2, 2.2, 10.4, 1.49], ["C", "bulk", null, 6, 2.2, 2.2, 10.4, -1.49]]}, "r²SCAN_other_forms": [{"repeat_in_coincidence_cells": 1, "boundary_energy_J_m2": 2.936, "excess_volume_A3_per_A2": 0.12}, {"repeat_in_coincidence_cells": 1, "boundary_energy_J_m2": 3.329, "excess_volume_A3_per_A2": 0.19}], "r²SCAN_structure": {"about": "The relaxed bicrystal, in Cartesian Å. One boundary lies at z = 11.53, and the other at about 0.", "cell": [[2.913, 0.0, 0.0], [-1.456, 13.829, 0.0], [0.0, 0.0, 23.06]], "atoms": ["W 0.73 0.25 0.01", "C 0.73 3.75 0.12", "C -0.73 11.97 0.27", "W 0.73 7.79 0.30", "C 2.18 6.13 0.88", "W 2.18 2.53 1.02", "W 0.73 10.67 1.46", "C 2.18 0.45 1.64", "W 0.73 4.86 1.95", "C 0.73 8.59 2.18", "W -0.73 12.93 2.53", "C 0.73 2.76 2.65", "W -0.73 7.23 2.95", "C -0.73 10.84 3.07", "W 2.18 1.41 3.60", "C 2.18 5.07 3.60", "W 0.73 9.49 4.04", "C 0.73 13.14 4.16", "W 0.73 3.73 4.58", "C 0.73 7.37 4.62", "W -0.73 11.79 5.08", "C 0.73 1.60 5.23", "W 2.18 6.03 5.56", "C -0.73 9.66 5.66", "W 2.18 0.26 6.19", "C 2.18 3.91 6.24", "W 0.73 8.31 6.60", "C 0.73 11.98 6.70", "W 0.73 2.56 7.21", "C 0.73 6.22 7.23", "W -0.73 10.59 7.61", "C 0.73 0.44 7.86", "W 2.18 4.91 8.18", "C -0.73 8.50 8.24", "W 0.73 12.84 8.75", "C 2.18 2.78 8.83", "C 0.73 10.75 9.12", "W 0.73 7.22 9.23", "C 0.73 5.13 9.83", "W 0.73 1.52 9.90", "W -0.73 9.55 10.18", "C -0.73 12.93 10.28", "W 2.18 3.80 10.72", "C -0.73 7.44 10.91", "W 0.73 13.58 11.54", "C 0.73 10.08 11.65", "C 2.18 1.86 11.80", "W 0.73 6.04 11.83", "C -0.73 7.70 12.41", "W -0.73 11.30 12.55", "W 0.73 3.16 12.99", "C -0.73 13.38 13.17", "W 0.73 8.97 13.48", "C 0.73 5.24 13.71", "W 2.18 0.90 14.06", "C 0.73 11.07 14.18", "W 2.18 6.60 14.48", "C 2.18 2.99 14.60", "W -0.73 12.42 15.13", "C -0.73 8.76 15.13", "W 0.73 4.34 15.57", "C 0.73 0.69 15.69", "W 0.73 10.10 16.11", "C 0.73 6.46 16.15", "W 2.18 2.04 16.61", "C 0.73 12.23 16.76", "W -0.73 7.79 17.09", "C 2.18 4.17 17.19", "W -0.73 13.57 17.72", "C -0.73 9.92 17.77", "W 0.73 5.52 18.13", "C 0.73 1.85 18.23", "W 0.73 11.26 18.74", "C 0.73 7.61 18.76", "W 2.18 3.24 19.14", "C 0.73 13.38 19.39", "W -0.73 8.92 19.71", "C 2.18 5.33 19.77", "W 0.73 0.99 20.28", "C -0.73 11.05 20.36", "C 0.73 3.08 20.65", "W 0.73 6.61 20.76", "C 0.73 8.70 21.36", "W 0.73 12.31 21.43", "W 2.18 4.28 21.71", "C 2.18 0.90 21.81", "W -0.73 10.03 22.25", "C 2.18 6.39 22.44"]}, "notes_on_the_results": {"doubts": ["Few or none of the search's random starts led straight to this form, so a lower one may well exist.", "With all its atoms free, an earlier cleaved cell's thin grains or its second boundary changed. So the half of this one around that boundary was held, which can leave the work a few per cent high.", "On the final mesh the cleaved cell has a force of 0.8 eV/Å left, counting its held atoms.", "In r²SCAN the cleaved cell is spin-polarised."]}, "run_times": ["search for the boundary's low forms, on the learned potential NEP89 (in LAMMPS) and the learned potential PET-MAD, 2 runs: 1,017 to 1,049 s each on 16 vCPUs (AMD EPYC, Intel Xeon).", "r²SCAN relaxation of the bulk, in our DFT code (2 atoms): 23 s on 16 vCPUs (AMD EPYC).", "r²SCAN relaxation of one form of the boundary, with single points of it and of the perfect crystal, in our DFT code, 3 runs (88 to 92 atoms): 272 to 1,532 s each on 16 vCPUs (AMD EPYC, Intel Xeon).", "r²SCAN relaxation of one form of the boundary, with single points of it and of the perfect crystal, in our DFT code (188 atoms): 1,183 s on 32 vCPUs (Intel Xeon).", "r²SCAN single points of the bicrystal and the perfect crystal, in our DFT code (88 atoms): 2,475 s on 16 vCPUs (Intel Xeon).", "search for the weakest cut, on the learned potential PET-MAD, 3 runs (88 to 176 atoms): 68 to 208 s each on 16 vCPUs (AMD EPYC).", "r²SCAN relaxation and single point of the cleaved cell, in our DFT code, 7 runs (56 to 176 atoms): 114 to 328 s each on one H100.", "search for the weakest cut, by annealing on broken bonds and then on the learned potential PET-MAD, 2 runs (88 to 176 atoms): 226 to 252 s each on 16 vCPUs (AMD EPYC, Intel Xeon).", "r²SCAN single point of the bicrystal, on the k-points of its wider cleaved cell, in our DFT code (88 atoms): 55 s on one H100.", "PBEsol relaxation of the bulk, in our DFT code (2 atoms): 26 s on 16 vCPUs (AMD EPYC).", "PBEsol single points of the bicrystal and the perfect crystal, in our DFT code (88 atoms): 40 s on one H100.", "PBEsol single point of the cleaved cell, in our DFT code (176 atoms): 46 s on one H100.", "PBEsol single point of the bicrystal, on the k-points of its wider cleaved cell, in our DFT code (88 atoms): 27 s on one H100.", "RPBE relaxation of the bulk, in our DFT code (2 atoms): 22 s on 16 vCPUs (AMD EPYC).", "RPBE single points of the bicrystal and the perfect crystal, in our DFT code (88 atoms): 38 s on one H100.", "RPBE single point of the cleaved cell, in our DFT code (176 atoms): 125 s on one H100.", "RPBE single point of the bicrystal, on the k-points of its wider cleaved cell, in our DFT code (88 atoms): 35 s on one H100.", "r²SCAN single points of the bicrystal and the perfect crystal, in our DFT code, 2 runs (92 atoms): 49 to 63 s each on one H100.", "search for the perfect crystal's weakest flat cut, on the learned potential PET-MAD (56 atoms): 46 s on 8 vCPUs (AMD EPYC)."]}